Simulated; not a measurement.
{"reaction": "TiI4 + SiH2 → Ti(SiH2I)I3", "what": "Insertion in the gas: SiH2 inserts into the Ti–I bond.", "about": "One reaction of two uncharged molecules in the gas. The first is a precursor for atomic layer or chemical vapour deposition, a fragment of one or the product of its earlier exchanges, and the other a co-reactant, etchant, by-product or radical that it may meet. Such reactions run where doses overlap, and are only analogues of those on a surface. The reaction was listed by rule, so the same pair may react faster in another way, and its molecules may never have been made. Each is taken as a monomer, though some, such as BH3 and many of Al's, dimerise. Formulas show which atoms are joined, and no multiple bonds.", "method": {"program": "PySCF 2.15.1, in Gaussian basis sets with density fitting. Elements beyond Kr have scalar-relativistic core potentials, and lighter ones no relativity.", "search": "The learned potential OrbMol-v2 searched each molecule's shapes, conformers and spins. It sought the path from random guesses with the bonds half made, and by drawing the free molecules together, and followed each saddle down on both sides. Isomers of one complex are taken to interconvert freely.", "structures": "The lowest few forms of each molecule and the lowest path's saddles were relaxed in ωB97X-D3(BJ), in def2-TZVP with def2-SVP on C and H. So were that path's intermediates, and the reactants' complex and the deepest one where the potential binds them by over 34 kJ/mol, in one whole spin. That functional also gave the harmonic vibrations (by finite differences), the dipoles, the Mayer bond orders and the Hirshfeld charges, whose free atoms are spherical, spin-restricted Hartree–Fock ones.", "energies": "Single points on those structures in def2-TZVPD, with no counterpoise correction. ωB97M-V is the main method, and each molecule has the spin that is lowest in it. Open shells are unrestricted, and so is a singlet saddle, pair's complex or molecule with a partly filled d shell, where ωB97X-D3(BJ) finds that lower. Those states were tested for stability only in that functional, from which the others start. The d⁰ molecules of Cr, Ru and Os were tested too, unless a doubt says otherwise, but are taken as open shells only where all four functionals prefer that by 8 kJ/mol or more, since exact exchange favours it. Other singlet molecules are restricted and untested. r²SCAN has no exact exchange, and usually puts barriers too low. Spin–orbit coupling is left out, but for the levels of free O, OH and halogen atoms, which are from separate first-order PBE0 runs in our DFT code.", "CCSD(T)": "On restricted Hartree–Fock orbitals with a frozen core, in def2-TZVPP, plus MP2's change on going to def2-QZVPP. It isn't extrapolated to a complete basis. Transition metals' outer s and p shells, and the d shells of Ga to Br and In to I, are correlated in these valence bases with no counterpoise correction, which overbinds their saddles and complexes (by up to 26 kJ/mol, or 39%, in a few tests in MP2).", "thermal_terms": "Ideal gases at 1 bar, of rigid rotors with unscaled harmonic vibrations, each in one conformer. The entropy of modes under about 100 cm⁻¹ is damped by Grimme's formula. All the methods share these terms.", "rates": "Transition-state theory from the free reactants over each saddle, with Eckart's tunnelling. That is in series with their meeting, as hard spheres 5 Å across, and with the products' parting, by detailed balance with such a meeting (or for a single product, with its falling apart at kT/h). They're forward rates, in the limit of high pressure, with any complex in a steady state. An error of 10 kJ/mol changes one eightfold at 300 °C. The shared entropies' error can be tenfold too, and isn't in the spread."}, "known_errors": ["Against measurements on small molecules, ωB97M-V missed three of our five marks. Its reaction enthalpies are off by 7 kJ/mol on average (8%) in 27 cases with no transition metal, which passed, and by 20 (24%) in 14 with one, which missed. Its 16 rates of abstraction are off threefold on average, which passed. Its 12 other rates are off twentyfold, and their changes between like cases by 106%, which missed. The worst are its only two of transition metals: Ti(NMe2)4 with NH3 is ten million times too slow, for no known reason, and Fe(CO)4 with H2, which changes spin, 20,000 times too fast. Its 20 activation energies are off by 7 kJ/mol (42%), which missed. In that order CCSD(T), which lacks that Ti case, is off by 6%, 16%, elevenfold, eightfold and 21%. Four more cases have no calculated rate. Nearly all the rates are of silanes and germanes, and none is of Mo, W, Ru, Rh or Ir, nor of an exchange between centres, a silylation, an addition to an oxo or a transfer of O.", "In 47 random cases with a rate, most of them small, a separate search from other random starts gave one over ten times higher in 1 (2%), by 300,000 times, and over ten times lower in 2.", "DFT refines only the potential's lowest saddle for a stage, unless that fails. "], "molecules": {"TiI4": {"spin": "singlet", "reacting_bonds": ["Ti–I 2.49 Å, order 1.33"], "dipole_D": 0.0, "symmetry_number": 12}, "SiH2": {"spin": "singlet", "dipole_D": 0.27, "symmetry_number": 2}, "Ti(SiH2I)I3": {"spin": "singlet", "reacting_bonds": ["Ti–Si 2.49 Å, order 0.93", "Si–I 2.43 Å, order 1.11"], "dipole_D": 1.37, "symmetry_number": 1}}, "the_parted_bond_in_the_product": "Ti–I 3.93 Å, order 0.07", "reaction_enthalpy_at_298_K_kJ_mol": {"ωB97M-V": -168.0, "PBE0-D3(BJ)": -178.4, "r²SCAN-D4": -165.6, "CCSD(T)": -150.4, "range": "28.0 kJ/mol, 17% of their mean size", "signs": "agree"}, "of_which_zero_point_kJ_mol": 15.3, "reaction_entropy_at_298_K_J_mol_K": -137.7, "ωB97M-V_reaction_free_energy_at_1_bar_kJ_mol": {"100 °C": -115.9, "200 °C": -101.2, "300 °C": -86.5, "400 °C": -71.9}, "paths": [{"whole_spin": "singlet", "tries": 64, "path": "The lowest found. A lower one may exist.", "stages": [{"no_barrier": "On the potential the free reactants can fall together into an intermediate with both the old and the new bonds with no barrier. ωB97X-D3(BJ) single points at 19 places on that approach, from +2 to -161 kJ/mol over those molecules in their lowest spins, show none over 4 kJ/mol, though one between two of them wouldn't show, and that functional and basis tend to bind more than ωB97M-V does."}, {"no_saddle_in_DFT": "The potential has one between an intermediate with both the old and the new bonds and the product. DFT converged one from it, but its descents didn't reach those minima.", "electronic_energy_of_the_potentials_saddle_over_the_free_reactants_kJ_mol": {"ωB97M-V": -178.2, "PBE0-D3(BJ)": -192.4, "r²SCAN-D4": -182.7, "range": "14.2 kJ/mol, 8% of their mean size", "signs": "agree"}}], "lowest_complexes_found": [{"what": "an intermediate with both the old and the new bonds", "enthalpy_over_the_free_reactants_at_298_K_kJ_mol": {"ωB97M-V": -125.6, "PBE0-D3(BJ)": -147.4, "r²SCAN-D4": -134.8, "range": "21.8 kJ/mol, 16% of their mean size", "signs": "agree"}, "entropy_at_298_K_J_mol_K": -151.1, "parting": ["Ti–I 2.78 Å, order 0.62"], "forming": ["Ti–Si 2.66 Å, order 0.57", "Si–I 2.55 Å, order 0.85"], "other_bonds_between_the_two": ["Ti–H 1.94 Å, order 0.30", "Ti–H 1.94 Å, order 0.30"], "charge_on_the_first_reactants_atoms_e": -0.01}]}], "rates": {"no_saddle": "The methods enter only by the reaction's free energy, so their agreement says nothing of the rate's error.", "°C": [100, 200, 300, 400], "log10_rate_constant_cm3_per_molecule_and_s": {"hard spheres": [-9.4, -9.3, -9.3, -9.3]}, "ωB97M-V_log10_chance_per_collision": [0.0, 0.0, 0.0, 0.0], "ωB97M-V_limited_at_300_°C_by": "the reactants' meeting, so this is only a ceiling, and the need to line up can make the real rate far lower"}, "doubts": ["A single product has to lose its energy in collisions, so at a reactor's low pressure the rate can be far lower, or the product may fall apart in another way.", "Some of these results are doubtful; see the notes after them."], "notes_on_the_results": {"doubts": ["TiI4 didn't converge in PW6B95-D3(BJ).", "A stage of the singlet path has no saddle in DFT, and its rate takes that stage to be no bottleneck."]}, "run_times": ["search over shapes, conformers and spins, with the learned potential OrbMol-v2, 3 runs (3 to 8 atoms): 13 to 22 s each on 4 vCPUs (AMD EPYC, Intel Xeon).", "ωB97X-D3(BJ) relaxations and vibrations, and single points in four functionals, in PySCF, 2 runs (5 to 8 atoms): 817 to 1,523 s each on 8 vCPUs (AMD EPYC, Intel Xeon).", "ωB97X-D3(BJ) relaxations and vibrations, and single points in four functionals, in PySCF (3 atoms): 13 s on 4 vCPUs (AMD EPYC).", "search for a reaction's path, with the learned potential OrbMol-v2 (8 atoms): 174 s on 16 vCPUs (AMD EPYC).", "ωB97X-D3(BJ) single points along a path, in PySCF (8 atoms): 341 s on 8 vCPUs (AMD EPYC).", "ωB97X-D3(BJ) saddle search and vibrations, and single points in four functionals, in PySCF (8 atoms): 3,251 s on 8 vCPUs (Intel Xeon).", "ωB97X-D3(BJ) relaxation of a complex, in PySCF (8 atoms): 656 s on 8 vCPUs (AMD EPYC).", "ωB97X-D3(BJ) relaxation of a complex, its vibrations, and single points in four functionals, in PySCF (8 atoms): 1,786 s on 8 vCPUs (AMD EPYC).", "CCSD(T) in a triple-zeta basis, and MP2 in that and a quadruple-zeta one, in PySCF (5 atoms): 2,501 s on 16 vCPUs (AMD EPYC).", "CCSD(T) in a triple-zeta basis, and MP2 in that and a quadruple-zeta one, in PySCF (3 atoms): 7 s on 4 vCPUs (AMD EPYC).", "CCSD(T) in a triple-zeta basis, and MP2 in that and a quadruple-zeta one, in PySCF (8 atoms): 4,939 s on 32 vCPUs (AMD EPYC)."]}